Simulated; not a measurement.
{"formula": "YZr4Co5", "space_group": "P4/mmm", "property": "magnetic ground state among collinear orders", "method": {"name": "r²SCAN", "program": "dft", "known_error": "On metals of V to Ni other than oxides and halides in our tests, it told rightly whether a magnet has a net moment or is an antiferromagnet in 82 of 96, made strong magnets' net moments 14% too large on average, and gave moments to 13 of 22 that have no magnetic order. Its competing phases and elements may have used any of our builds. Put on one zero, their energies agreed within 0.13 meV per atom in nine of ten, but about one magnetic run in fifty ended in another state."}, "notes": ["The moments are spins alone, and a site's is that within a sphere whose radius is about 0.4 of its atom's shortest bond.", "A label such as Zr1 counts that element's sites, in the structure's order.", "The polarisation is averaged over about 0.1 eV.", "Moments that are too large can reverse the polarisation's sign, as they do in iron.", "In our tests r²SCAN made most magnetic metals' net moments too large, a few by over half. A weak moment can be several times too large, and even a large one may not be real."], "caution": "Some of these results are doubtful; see the notes after them.", "values": {"magnetic_order": "ferromagnetic", "kind_of_order_is_decided_in_this_method": true, "net_moment_μB_per_formula_unit": 4.34, "magnetisation_T": 0.3, "site_moments_μB": {"Y": -0.19, "Zr1": -0.26, "Zr2": -0.26, "Co1": 1.53, "Co2": 1.4, "Co3": 1.48}, "spin_polarisation_at_fermi_level_percent": 59, "list_of_orders": [{"order": "parallel spins", "energy_meV_per_magnetic_atom": 0}, {"order": "spins opposed in all of the Co2–Co3 pairs at 3.07 Å, none of the Co1–Co3 pairs at 3.17 Å, none of the Co1–Co1 pairs at 3.24 Å and none of the Co2–Co2 pairs at 3.79 Å", "energy_meV_per_magnetic_atom": 14.7}, {"order": "spins opposed in none of the Co2–Co3 pairs at 3.07 Å, none of the Co1–Co3 pairs at 3.17 Å, none of the Co1–Co1 pairs at 3.24 Å and all of the Co2–Co2 pairs at 3.79 Å", "energy_meV_per_magnetic_atom": 30}]}, "structure": {"cell": {"a": 3.238, "c": 16.284}, "sites": [["Y", "1a", 0, 0, 0], ["Zr", "2g", 0, 0, 0.2048], ["Zr", "2g", 0, 0, 0.402], ["Co", "1d", 0.5, 0.5, 0.5], ["Co", "2h", 0.5, 0.5, 0.1165], ["Co", "2h", 0.5, 0.5, 0.3053]], "relaxed_in": "r²SCAN", "starting_structure": "a guess, made by putting other elements into a known structure and scaling its cell"}, "ground_state": {"method": "r²SCAN", "program": "dft", "energy_above_hull_meV_per_atom": 0}, "notes_on_the_results": {"notes": ["By their coarse meshes of k-points, the list's energies can be several meV off.", "The opposed moments on Zr are too small to count in the order's name, and over 0.5 μB they would make it ferrimagnetic.", "This is the lowest state found from 26 collinear starts. The list's distances and energies, per Co, are from rougher runs with fewer k-points, on the structure relaxed from parallel spins. With the two compared states relaxed and with the full k-points, the best other state lies 13.6 meV per Co higher. The list leaves out further states, from +33 up."]}}